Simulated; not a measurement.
{"property": "how strain changes a point defect's energies", "host": "β-Si3N4", "formula": "Si3N4", "defect": "P on a site of Si", "symbol": "P_Si", "method": "Plane-wave PAW DFT, in a supercell of 168 sites with one k-point away from Γ, Gaussian smearing of 0.01 eV and no symmetry, at 0 K and without vibrations, dispersion or spin–orbit coupling. Each charge starts from its own lowest site, structure and spin, which a search of many sites, rebonded shapes and random moves had found in r²SCAN and HSE06, without strain and with an older build. HSE06 relaxed the atoms to 0.005 eV/Å without strain, and to 0.01 at each strain of the series. DD-r²SCAN and r²SCAN each moved the atoms again, without strain. Each method has its own lattice and elastic constants, and its cutoff's middle is 510 eV in HSE06, 570 eV in DD-r²SCAN and 570 eV in r²SCAN. DD-r²SCAN is a dielectric-dependent global hybrid on r²SCAN, whose 24.8% of exact exchange is the inverse of r²SCAN's optical permittivity. Each relaxed cell was searched for lower electronic states. A strained one starts from the unstrained structure and magnetic order, so another form may come lower under strain. Dipoles come from the stress less the perfect supercell's, averaged over the defect's own symmetry. Charged formation energies have Kumagai and Oba's correction, with r²SCAN's static permittivity and its slope in the strain. Their dipoles take the band edge's own slope, in place of the program's estimated offset.", "known_error": "Against measurements, and as a share of their mean size, HSE06 missed the volumes of 12 dopants in Si, Ge, GaAs and diamond by 20% on average, the pressure shifts of 16 levels in Si, Ge, GaAs and InP by 19%, and the traceless dipoles of 6 defects in Si and diamond by 26%, with every clear sign right. Most of those levels' shifts are largely the band's own. No other host was checked, and so no oxide or nitride.", "definitions": "Strain and stress are positive in tension. The conventional cell's a lies along x and its b in the plane of x and y, and tensors are listed as xx, yy, zz, yz, xz and xy. The elastic dipole is minus the formation energy's slope in the strain, with the atoms' chemical potentials fixed. The relaxation volume is that energy's slope in the pressure, where 1 Å³ is 6.24 meV/GPa. It's the crystal's change of volume at a fixed number of sites. An atom's listed neighbours are only its nearest, and may leave out bonds that are over about a tenth longer. A charged defect's values depend on where its electrons go, and have the Fermi level tied to the valence band's top unless they name the conduction band. Where a strain splits either edge, dipoles and slopes take its mean, while the series takes the highest valence state and the lowest conduction one. Under biaxial strain the crystal is a film on the named plane with a free face, and under uniaxial stress a bar along the named direction with free sides, both by linear elasticity. Slopes are for the printed orientation under each equivalent plane or direction. The series takes at each sign the one that lowers the energy most, as if the defect could turn. Each charge is oriented and turned by itself, so the difference of two charges' printed slopes needn't be a level's. The values hold only for the printed form and its copies under the host's symmetry. Any form on an unlike site or along an unlike bond wasn't strained, though it can lie close in energy and have slopes of the other sign.", "notes": ["By the search it can also take the charge -3, at which it wasn't strained."], "host_crystal": {"space_group": "P6_3/m", "a_b_c_Å": {"HSE06": [7.598, 7.598, 2.903], "DD-r²SCAN": [7.566, 7.566, 2.892], "r²SCAN": [7.605, 7.605, 2.906]}, "volume_per_atom_Å3": {"HSE06": 10.36, "DD-r²SCAN": 10.24, "r²SCAN": 10.4}, "bulk_modulus_GPa": {"HSE06": 257, "DD-r²SCAN": 269, "r²SCAN": 254}, "elastic_constants_in_HSE06_GPa": {"C11": 439, "C12": 199, "C13": 116, "C33": 571, "C44": 109, "C66": 120}, "band_gap_eV": {"HSE06": 5.78, "DD-r²SCAN": 7.01, "r²SCAN": 4.99}, "gap_under_pressure_meV_per_GPa": {"HSE06": 13.8, "DD-r²SCAN": 14.1, "r²SCAN": 14.4}, "dipole_to_add_per_unit_charge_for_the_conduction_band_in_HSE06_eV": [-4.3, -4.3, 21.1, 0.0, 0.0, 0.0]}, "states": [{"charge": 1, "net_spin_μB": 0, "structure_in_HSE06": {"point_group_within_0.1_Å": "m", "in_words": "One P has 4 N at 1.65 to 1.66 Å, and lies on a site of Si, which in the perfect crystal has 4 neighbours at a mean 1.73 Å.", "nearest_atoms_Å": ["P 0.00 0.00 0.00", "N -1.51 -0.65 0.00", "N 0.81 -0.44 1.38", "N 0.81 -0.44 -1.38", "N -0.17 1.65 0.00"]}, "Bader_charges_and_volumes_in_HSE06": "P +3.59 e and 3.5 Å³; the perfect host's N -2.39 e and 15.7 Å³; the perfect host's Si +3.19 e and 3.2 Å³", "elastic_dipole_eV": {"HSE06": [-4.8, -3.9, -6.5, 0.0, 0.0, 0.6], "DD-r²SCAN": [-4.9, -4.0, -6.7, 0.0, 0.0, 0.6], "r²SCAN": [-4.6, -3.7, -6.2, 0.0, 0.0, 0.6]}, "relaxation_volume_Å3": {"HSE06": -3.1, "DD-r²SCAN": -3.1, "r²SCAN": -3.0}, "relaxation_volume_with_the_Fermi_level_at_the_conduction_band_Å3": {"HSE06": -0.9, "DD-r²SCAN": -0.8, "r²SCAN": -0.7}, "slopes_of_the_formation_energy": {"meV_per_%_of_biaxial_strain": {"(0 0 1)": {"HSE06": 60, "DD-r²SCAN": 63, "r²SCAN": 59}}, "meV_per_%_of_strain_under_uniaxial_stress": {"[1 0 0]": {"HSE06": 24, "DD-r²SCAN": 25, "r²SCAN": 23}, "[1 1 0]": {"HSE06": 7, "DD-r²SCAN": 7, "r²SCAN": 7}, "[0 1 0]": {"HSE06": 21, "DD-r²SCAN": 22, "r²SCAN": 21}}}}, {"charge": -1, "net_spin_μB": 0, "structure_in_HSE06": {"point_group_within_0.1_Å": "m", "in_words": "One P lies between the sites, with 3 N at 1.72 to 1.76 Å. A site of Si, which in the perfect crystal has 4 neighbours at a mean 1.73 Å, is empty, with 4 N at 1.74 to 1.82 Å from its middle.", "nearest_atoms_Å": ["P -0.62 0.32 0.00", "N -0.81 -1.38 0.00", "N 0.39 0.68 -1.40", "N 0.39 0.68 1.40", "N 2.08 -1.42 0.00"]}, "Bader_charges_and_volumes_in_HSE06": "P +2.06 e and 12.0 Å³", "elastic_dipole_eV": {"HSE06": [3.7, 10.3, -5.2, 0.0, 0.0, 0.3], "DD-r²SCAN": [3.6, 10.9, -5.6, 0.0, 0.0, 0.5], "r²SCAN": [3.7, 10.9, -5.0, 0.0, 0.0, 0.4]}, "relaxation_volume_Å3": {"HSE06": 2.0, "DD-r²SCAN": 1.9, "r²SCAN": 2.2}, "relaxation_volume_with_the_Fermi_level_at_the_conduction_band_Å3": {"HSE06": -0.2, "DD-r²SCAN": -0.3, "r²SCAN": -0.1}, "slopes_of_the_formation_energy": {"meV_per_%_of_biaxial_strain": {"(0 0 1)": {"HSE06": -160, "DD-r²SCAN": -167, "r²SCAN": -165}}, "meV_per_%_of_strain_under_uniaxial_stress": {"[1 0 0]": {"HSE06": 1, "DD-r²SCAN": 4, "r²SCAN": 3}, "[1 1 0]": {"HSE06": -73, "DD-r²SCAN": -80, "r²SCAN": -78}, "[0 1 0]": {"HSE06": -67, "DD-r²SCAN": -69, "r²SCAN": -69}}}}], "levels": [{"transition": "(+1/-1)", "above_the_valence_band_eV": {"HSE06": 4.02, "DD-r²SCAN": 4.64, "r²SCAN": 3.32}, "growth_of_its_distance_from_the_valence_band_meV_per_GPa": {"HSE06": 16, "DD-r²SCAN": 16, "r²SCAN": 16}, "growth_of_its_distance_from_the_conduction_band_meV_per_GPa": {"HSE06": -2, "DD-r²SCAN": -2, "r²SCAN": -2}}], "agreement_of_the_methods": "Each of the defect's volumes and slopes has 3 methods. Of the 10 that aren't close to zero, they agree on every sign, and their range is a median 6% of the largest size. They agree on the order of the charges' volumes.", "series_in_HSE06": {"hydrostatic_pressure": {"volume_change_%": [-1.5, 0.0, 1.5], "pressure_GPa": [3.96, 0.0, -3.74], "band_gap_eV": [5.837, 5.784, 5.731], "charge_+1": {"change_in_formation_energy_meV": [-75, 0, 73], "the_same_at_the_conduction_band_meV": [-22, 0, 20], "mean_distance_from_P_to_its_4_nearest_N_Å": [1.647, 1.654, 1.661]}, "charge_-1": {"change_in_formation_energy_meV": [42, 0, -54], "mean_distance_from_P_to_its_3_nearest_N_Å": [1.74, 1.748, 1.755]}, "(+1/-1)_above_the_valence_band_eV": [4.077, 4.018, 3.955]}, "biaxial_strain_on_(0 0 1)": {"strain_%": [-2.0, -1.0, 0.0, 1.0, 2.0], "stress_GPa": [-12.24, -6.02, 0.0, 5.8, 11.34], "volume_change_per_unit_strain": 1.59, "band_gap_eV": [5.433, 5.61, 5.784, 5.918, 5.763], "rise_of_the_valence_top_beyond_its_mean_slope_meV": [2, 1, 0, 1, 4], "charge_+1": {"change_in_formation_energy_meV": [-122, -60, 0, 58, 117], "the_same_at_the_conduction_band_meV": [-472, -234, 0, 193, 96], "mean_distance_from_P_to_its_4_nearest_N_Å": [1.64, 1.647, 1.654, 1.662, 1.669]}, "charge_-1": {"change_in_formation_energy_meV": [266, 147, 0, -174, -376], "mean_distance_from_P_to_its_3_nearest_N_Å": [1.736, 1.742, 1.748, 1.753, 1.759]}, "(+1/-1)_above_the_valence_band_eV": [4.212, 4.122, 4.018, 3.902, 3.772]}, "uniaxial_stress_along_[1 0 0]_unless_another_is_named": {"strain_%": [-1.0, 0.0, 1.0], "stress_GPa": [-3.38, 0.0, 3.43], "volume_change_per_unit_strain": 0.46, "band_gap_eV": [5.732, 5.784, 5.831], "charge_+1": {"direction": ["[1 0 0]", null, "[1 1 0]"], "change_in_formation_energy_meV": [-22, 0, 10], "the_same_at_the_conduction_band_meV": [-74, 0, 57], "mean_distance_from_P_to_its_4_nearest_N_Å": [1.652, 1.654, 1.656]}, "charge_-1": {"direction": ["[1 0 0]", null, "[1 1 0]"], "change_in_formation_energy_meV": [-6, 0, -69], "mean_distance_from_P_to_its_3_nearest_N_Å": [1.749, 1.748, 1.753]}, "(+1/-1)_above_the_valence_band_eV": [4.026, 4.018, 3.979]}}, "run_times": ["HSE06 relaxation and search for lower states of the perfect supercell, in the DFT code (168 atoms): 25 s on one H200.", "HSE06 relaxation and search for lower states, in the DFT code (168 atoms): 24 s on one H100.", "HSE06 relaxations and searches for lower states under strain of the perfect supercell, in the DFT code, 3 runs (168 atoms): 36 to 72 s each on one H200.", "HSE06 relaxations and searches for lower states under strain of the perfect supercell, in the DFT code (168 atoms): 38 s on one H100.", "HSE06 relaxations and searches for lower states under strain, in the DFT code, 2 runs (168 atoms): 129 to 133 s each on one H200.", "HSE06 relaxation and search for lower states, in the DFT code (168 atoms): 28 s on one H200.", "DD-r²SCAN relaxation and search for lower states of the perfect supercell, in the DFT code (168 atoms): 33 s on one H100.", "DD-r²SCAN relaxation and search for lower states, in the DFT code, 2 runs (168 atoms): 31 to 34 s each on one H200.", "r²SCAN relaxation and search for lower states of the perfect supercell, in the DFT code (168 atoms): 95 s on 8 vCPUs (AMD EPYC).", "r²SCAN relaxation and search for lower states, in the DFT code, 2 runs (168 atoms): 79 to 86 s each on 8 vCPUs (AMD EPYC)."]}